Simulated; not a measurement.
{"property": "local vibrational modes of a defect", "host": "hafnon, HfSiO₄", "formula": "HfSiO4", "defect": "P on a site of Si paired with Y on a site of Hf", "symbol": "P_Si–Y_Hf", "charge": "0", "space_group_of_the_host": "I4_1/amd", "series": ["Local modes of P on a site of Si paired with another defect, in hafnon, HfSiO₄", "Local modes of P_Si–Y_Hf in hafnon, HfSiO₄, by charge", "Local modes of P_Si–Y_Hf(0) across hosts"], "method": "Every value is calculated by DFT, and not measured, in the plane-wave PAW program VASP 6.6.1, and is in the meta-GGA r²SCAN unless it's under another method's name. The cell has 96 sites, on the lattice of r²SCAN in our DFT code, with one mean-value k-point, a cutoff of 500 eV and the PAW files Hf_sv_GW, O_GW_new, P_GW, Si and Y_sv. Each run began with a rough one in PBEsol. The form and spin that it starts from were the lowest at this charge in HSE06, in a search of many sites, shapes and spins in our DFT code, on an earlier build, in which this charge is stable for some Fermi levels. That leaves out states whose carrier spreads into the host's bands. Such a search misses a lower form in about 4% of cases. r²SCAN relaxed that start, and moved the light atom (P#1) by ±0.02 Å along three axes. The other force constants began as the perfect supercell's in r²SCAN, with guessed springs for new bonds. Those that a local mode needs were then calculated, by further moves along it, until at least 95% of it lay along calculated moves. That analysis is by our own code. To compare methods, the screened hybrid HSE06 and the GGAs PBEsol and RPBE were each set to relax the defect in that cell, and to move it there along the highest of those modes, up to three (only the highest of a degenerate set), allowing for a small change in their shape. All keep that one lattice. Each method's own would change its values. There is no dispersion term, spin–orbit coupling, temperature or zero-point expansion of the lattice.", "lab_check": "For modes of heavier atoms, r²SCAN passed a check against 45 measured lines in semiconductors, with none in an oxide. It found no mode for one. Its harmonic values of the rest were 2.0% off on average and 9% at worst, and its changes between defects in one host were 8% off, with the right sign in 269 of the 270 that were over 3%. HSE06 was about 2% off, and PBEsol and RPBE 3 to 4% too low. Over both H and heavier atoms, 45 isotope shifts were 4.6% off. Most of the measured lines were read in abstracts, reviews and tables, and no mode in a gap of the host's bands was among them.", "known_error": "In 95 defects in oxides, nitrides and other crystals with wide gaps, a cell of about twice this size changed local modes by 0.5% on average and 2.6% at most, but for one that relaxed otherwise. A 2×2×2 k-mesh changed those of about 120 defects by 0.2% on average and 3% at most. Harder PAW files at 950 eV changed 115 defects' modes by 0.5% on average and 7% at most. Moving every atom changed three defects' by at most 0.2%. A mode near a band's edge can count as local in one cell and not in another, and one can be missed if it's weakly localised, above all in a gap, or if it lies mostly on a displaced neighbour. Under 1,000 cm⁻¹ HSE06's values, which come from its forces, are now and then rough. ", "definitions": "A local mode here lies outside the perfect crystal's phonon bands (over 1% above their top, or in a gap and 2.5% clear of them), and has at least 30% of its kinetic energy on the light atoms and their neighbours. The defect's other atoms may have modes of their own, which are given apart, and only where they were calculated and lie over 2% above the bands. The point group is that of the atoms within about 3 Å of the defect, to 0.05 Å. Modes that it makes degenerate are given as one, at their mean, since the cell's shape and its k-points can split them, and can lower the point group too. Wavenumbers are harmonic unless they're called anharmonic, and are for each element's commonest isotope. Whether a mode shows in infrared absorption or Raman scattering isn't calculated. A light atom's force constants and own wavenumbers are with every other atom held, along its three principal axes, and aren't lines of a spectrum. Its quartiles are those of the wavenumbers among which its kinetic energy along that axis is shared once all atoms move. Inside the host's bands these are rough, since they rest mostly on the perfect crystal's force constants, and are no sharp lines. A small v is a vacancy.", "structure_in_r²SCAN": {"shape": "One Y lies on an 8-fold site of Hf, with 8 O at 2.21 to 2.43 Å. One P lies on a 4-fold site of Si, with 4 O at 1.53 to 1.55 Å. Those two atoms are 3.05 Å apart.", "point_group": "C2v", "atoms_Å": {"P#1": "0.000 0.000 0.000", "O#2": "1.206 0.000 -0.937", "O#3": "-1.206 0.000 -0.938", "O#4": "0.000 1.180 0.998", "O#5": "-0.001 -1.180 0.998", "Y#6": "-0.001 0.000 -3.047"}, "largest_force_left_eV/Å": 0.005}, "electrons_in_r²SCAN": {"net_spin_μB": 0, "least_gap_within_one_spin_at_the_k_point_eV": 5.85, "energies_of_other_net_spins_above_it_unrelaxed_eV": {"2 μB": 5.88}}, "top_of_the_host's_phonon_bands_in_r²SCAN": "1117 cm⁻¹, from the force constants of a perfect cell of 180 sites. Those lack the long-range field of the longest longitudinal optical waves, which may lie higher, or in a gap. Without that field a gap among the optical bands can also close, and a mode in it then isn't listed.", "local_modes": [{"r²SCAN_wavenumber_cm⁻¹": 1137, "degeneracy": 1, "lies": "2% above the host's phonon bands, but so near them that the longest longitudinal optical waves, which the cell lacks, may reach it", "shares_of_its_kinetic_energy": {"P#1": 0.26, "O#2": 0.12, "O#3": 0.12, "O#4": 0.07, "O#5": 0.07}, "moves_for_a_longest_of_1": {"P#1": "-0.01 0.00 1.00", "O#2": "0.78 0.00 -0.56", "O#3": "-0.77 0.00 -0.55", "O#4": "0.00 -0.58 -0.45", "O#5": "0.00 0.58 -0.45"}, "changes_of_bonds_with_those_moves": {"P#1–O#2": 1.58, "P#1–O#3": 1.55, "P#1–O#4": -1.38, "P#1–O#5": -1.38}, "direction_of_P#1's_move": "0° from the c axis", "by_method_cm⁻¹": {"r²SCAN": 1137, "HSE06": 1147, "PBEsol": 1116, "RPBE": 1126}, "methods'_range_as_%_of_their_mean": 2.7}], "light_atoms_in_r²SCAN": [{"atom": "P#1", "neighbours_Å": {"O#2": 1.527, "O#3": 1.528, "O#4": 1.546, "O#5": 1.546}, "principal_axes": [{"axis": "0.00 0.00 1.00", "force_constant_eV/Å²": 73.5, "own_wavenumber_cm⁻¹": 803, "quartiles_cm⁻¹": [360, 660, 1140]}, {"axis": "-1.00 0.00 0.00", "force_constant_eV/Å²": 61.9, "own_wavenumber_cm⁻¹": 737, "quartiles_cm⁻¹": [320, 550, 1070]}, {"axis": "0.00 1.00 0.00", "force_constant_eV/Å²": 54.9, "own_wavenumber_cm⁻¹": 694, "quartiles_cm⁻¹": [340, 550, 990]}]}], "bonds_by_method_Å": {"mean from P#1 to O#2, O#3, O#4 and O#5": {"r²SCAN": 1.537, "HSE06": 1.535, "PBEsol": 1.547, "RPBE": 1.546}}, "host_crystal": {"primitive_cell_Å": ["3.2906 3.2906 2.9854", "-3.2906 -3.2906 2.9854", "3.2906 -3.2906 -2.9854"], "supercell_matrices": {"96 sites": [[-2, 0, 0], [0, 0, -2], [-2, -2, -2]]}}, "run_times": ["r²SCAN relaxation, force constants and local modes, in VASP, in the small cell (96 atoms): 5,573 s on 16 vCPUs (Intel Xeon).", "HSE06 relaxation and displacements, in VASP, in the small cell (96 atoms): 2,527 s on 32 vCPUs (AMD EPYC).", "PBEsol relaxation and displacements, in VASP, in the small cell (96 atoms): 545 s on 16 vCPUs (Intel Xeon).", "RPBE relaxation and displacements, in VASP, in the small cell (96 atoms): 714 s on 16 vCPUs (AMD EPYC).", "r²SCAN single point at another spin, in VASP, in the small cell, begun again by direct minimisation as density mixing had failed (96 atoms): 3,650 s on 16 vCPUs (AMD EPYC)."]}